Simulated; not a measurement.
{"formula": "RaSr3Sn4O12", "space_group": "Amm2", "property": "Bader charges", "method": {"name": "r²SCAN, with Bader's analysis of the density", "program": "our DFT code", "known_error": "In our tests on over 100 crystals, our DFT code's and VASP's mean charges of an element differed by 0.01 e in the median, and by about 0.3 e at most, in perchlorates, where our DFT code's match a calculation with all the electrons."}, "notes": ["A Bader charge is not an oxidation state: in a salt it's usually smaller, and in an alloy it also counts how the atoms share the space.", "Our own script averages the atoms' charges, and gives any maximum of the density on a bond between two like atoms of a non-metal or metalloid to those atoms.", "The values leave out spin–orbit coupling.", "The remaining notes are on the crystal's structure and ground state.", "Nearly all the compounds of Ra from which the hull is built are copies of like elements' compounds, so a missing competing phase is likelier than usual.", "The gap of an oxide of Zn, Cd, In or tetravalent Sn in r²SCAN is often half the real one."], "values": {"mean_charges_e": {"Ra": 1.6, "Sr": 1.64, "Sn": 2.58, "O": -1.4}, "mean_basin_volumes_Å3": {"Ra": 23.3, "Sr": 16.4, "Sn": 9.6, "O": 13.5}}, "structure": {"cell": {"a": 8.135, "b": 8.132, "c": 8.238}, "sites": [["Ra", "2a", 0, 0, 0], ["Sr", "2a", 0, 0, 0.4985], ["Sr", "2b", 0.5, 0, 0.0076], ["Sr", "2b", 0.5, 0, 0.5109], ["Sn", "8f", 0.2536, 0.2493, 0.7537], ["O", "4c", 0.2143, 0, 0.7266], ["O", "4c", 0.2919, 0, 0.267], ["O", "4d", 0, 0.2161, 0.2661], ["O", "4e", 0.5, 0.2037, 0.7543], ["O", "8f", 0.2613, 0.236, 0.0037]], "relaxed_in": "r²SCAN", "starting_structure": "a guess, made by putting other elements into another crystal's structure, with its cell estimated from like compounds, by learned potentials and a fit to DFT's volumes"}, "ground_state": {"method": "r²SCAN", "program": "our DFT code", "energy_above_hull_meV_per_atom": 17, "magnetic_order": "none"}, "notes_on_the_results": {"notes": ["The remaining notes are on the crystal's structure and ground state.", "The crystal's relaxation began in space group Pm with 20 atoms in the primitive cell, and ended within 0.03 Å of the higher symmetry of space group Amm2."]}, "run_times": {"this_property": ["Our DFT code, r²SCAN single point with Bader charges (20 atoms, 150 k-points): 40 s on 16 vCPUs (Intel Xeon)."]}}